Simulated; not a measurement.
{"material": "I4/mcm Mo₂B(101) on I4/mmm Rb₂CaH₄(001)", "family": "metals on semiconductors and insulators", "design": {"substrate": "Rb2CaH4", "film": "Mo2B", "fit": 1}, "method": "One abrupt interface between two stoichiometric slabs in vacuum, at 0 K, with the film strained to the substrate. Indices are on the axes of each space group's standard setting. Each crystal was relaxed beforehand in r²SCAN+rVV10 in VASP. The learned potential PET-MAD ranked its faces and endings, and with D3 chose the arrangement, and but for magnetic metals and some other magnets set the film's thinning and inner displacements and each slab's far face, which DFT holds as they are. r²SCAN+rVV10 in our DFT code (PAW, 480 eV, dipole correction) relaxed up to 6 Å on each side of the interface, and the same atoms of each slab alone, for up to three pairs of endings. The values are those of the pair with the highest work of separation less the cost of its two cuts, which is the potential's less what the bare slabs gain in DFT. Band edges are those of the unstrained bulk crystals in HSE06, plus any spin–orbit shift from r²SCAN in VASP, lined up by the atoms' potentials in each slab's middle, and followed to the interface along any field there.", "check_against_measurements": {"summary": "The barriers were compared with published measurements on 249 pairs, whatever face was measured and with a pair's two barriers related by its measured gap, and were 0.45 eV off for electrons and 0.53 for holes (root mean square), with the largest misses on wide gaps. Their differences between two substrates under one metal beat predicting none, though for electrons only narrowly without the gaps of over 5 eV, but those between two metals on one substrate didn't: they were 0.44 eV off against 0.38, though 70% of those measured at 0.2 eV or more had the right sign. The works were compared with those of 62 pairs, mostly from liquid drops on ceramics or glass and then raised by 28% (the median by which the solid metals' calculated surface energies exceed their liquids' measured surface tensions), and were 0.76 J/m² too high on average, most of all on nitrides, SiC and diamond, and their differences were worse than predicting none (1.04 against 0.54 J/m²). The dipole is unchecked. Where two metals' barriers were calculated to differ by 0.65 eV or more, the measured difference was typically a third of that, so a ranking of metals is the calculation's, and may not hold in real contacts. The 25 electron barriers that were calculated at 0.6 eV or less, with 1.5 eV or more for holes, were 0.5 eV too low on average. About a fifth of the library was added after this comparison: most of its magnets, ordered alloys and semimetals, every crystal of over 24 atoms, and those with Pr, Nd or a noble gas. Eleven electron barriers with those metals, seven of them Cr's, were then 0.77 eV off, or 0.43 without Cr on BN, which was 2.2 eV too low. Three more were stopped unfinished.", "properties": {"electron barrier": {"bar": "missed, with an error in a change of substrate of 0.63 eV, against a bar of 0.40 and 1.31 for predicting no change", "least_change_taken_as_resolved": "0.65 eV"}, "hole barrier": {"bar": "missed, with an error in a change of substrate of 0.80 eV, against a bar of 0.40 and 1.71 for predicting no change", "least_change_taken_as_resolved": "0.8 eV"}}, "failed": {"a barrier's change between two metals on one substrate": "an error of 0.44 eV, against a bar of 0.40 and 0.38 for predicting no change", "work of separation": "an error in a change of 1.04 J/m², against a bar of 0.45 and 0.54 for predicting no change"}}, "known_limit": "Against measurements of liquid metals on crystals with a gap, this method's works of separation did worse than predicting no change. They are those of ideal, clean faces, and can be many times the measured ones, above all on diamond, SiC and nitrides. Our DFT code often warns that a k-mesh, which is shifted off Γ, lacks the crystal's symmetry. For 107 bulk crystals with that warning, the HSE06 gaps were within 0.1 eV of VASP's. Its effect on the slabs is untested.", "warnings": ["Nothing tests how far the two crystals would react in time, or whether this interface could be grown. Other faces, endings or oxygen contents can give very different values."], "substrate": {"formula": "Rb2CaH4", "space_group": "I4/mmm", "lattice_lengths_A": [4.459, 4.459, 14.713], "face": "(001)", "cells_in_the_ending": 1, "outer_planes_before_relaxing": "RbH, CaH₂ at 2.3 Å", "on_the_relaxed_bare_face": "each element's outermost atom lies at a depth of 0.0 Å for H, 0.1 Å for Rb and 2.3 Å for Ca", "hse06_gap_eV": 4.43, "r2scan_rvv10_gap_without_spin_orbit_coupling_eV": 3.72, "spin_orbit_coupling_included": true, "bare_ionisation_energy_eV": 4.65, "bare_electron_affinity_eV": 0.23}, "film": {"formula": "Mo2B", "space_group": "I4/mcm", "lattice_lengths_A": [5.533, 5.533, 4.753], "face": "(101)", "cells_in_the_ending": 1, "outer_planes_before_relaxing": "MoB, Mo at 0.6 Å, MoB at 1.9 Å, Mo at 2.4 Å", "on_the_relaxed_bare_face": "each element's outermost atom lies at a depth of 0.0 Å for Mo and 0.0 Å for B", "note": "The lattice lengths are the unstrained crystal's, and the bare levels the strained film's.", "bare_work_function_eV": 4.27}, "fit": "4 cells of Mo₂B(101) on 4 of Rb₂CaH₄(001), with [1-1-1] along [010], in 79.5 Å² and 168 atoms; the film is strained by +1.4% and −2.8% in the plane and +0.5% along its normal", "values": {"electron_barrier_eV": 1.12, "hole_barrier_eV": 3.3, "work_of_separation_J_per_m2": 1.06, "shortest_distance_across_A": 1.91, "interface_dipole_eV": 2.92}, "standard_errors": {}, "definitions": {"electron_barrier_eV": "The substrate's conduction edge less the Fermi level.", "hole_barrier_eV": "The Fermi level less the substrate's valence edge.", "work_of_separation_J_per_m2": "The energy to part the interface into two relaxed slabs, with the film still strained.", "shortest_distance_across_A": "The shortest distance between an atom of the substrate and one of the film.", "interface_dipole_eV": "How far joining raises the film's levels against the substrate's, from where a common vacuum level puts them."}, "search": ["the learned potential PET-MAD, with D3's dispersion, relaxed 32 placings, and has a work of separation of 1.02 J/m² for this one", "Rb₂CaH₄ ends, before relaxing and in one cell of its face, in RbH, CaH₂ at 2.3 Å", "Mo₂B ends, before relaxing and in one cell of its face, in MoB, Mo at 0.6 Å, MoB at 1.9 Å, Mo at 2.4 Å"], "other_endings": [], "bonding": "shortest distance across 1.91 Å (Mo–H, the film's atom first); contacts within 1.17 times their covalent radii and 0.7 Å of both atoms' shortest: Mo–H 5.0 per nm² at 1.91–1.98 Å, B–Rb 5.0 per nm² at 3.12–3.49 Å, Mo–Rb 6.3 per nm² at 3.16–3.92 Å", "structure": {"cell_A": [[4.459, 0.0, 0.0], [0.0, 17.836, 0.0], [0.0, 0.0, 46.08]], "symbols": "H Rb Ca H H Rb H H Rb Ca H H Rb H H Rb Ca H H Rb H H Rb Ca H H Rb H H Rb Ca H H Rb H H Rb Ca H H Rb H H Rb Ca H H Rb H H Rb Ca H H Rb H H Rb Ca H H Rb H H Rb Ca H H Rb H H Rb Ca H H Rb H H Rb Ca H H Rb H Mo B Mo Mo B Mo Mo B Mo Mo B Mo Mo B Mo Mo B Mo Mo B Mo Mo B Mo Mo B Mo Mo B Mo Mo B Mo Mo B Mo Mo B Mo Mo B Mo Mo B Mo Mo B Mo Mo B Mo Mo B Mo Mo B Mo Mo B Mo Mo B Mo Mo B Mo Mo B Mo Mo B Mo Mo B Mo Mo B Mo Mo B Mo Mo B Mo", "substrate_atoms": 84, "positions_from_the_learned_potential_A": [[0.0, 17.83, 6.77], [2.23, 2.22, 6.86], [4.46, 4.46, 9.06], [2.23, 4.46, 9.08], [0.0, 2.23, 9.08], [2.23, 2.23, 11.23], [4.46, 4.46, 11.36], [2.23, 2.23, 14.11], [0.0, 0.0, 14.23], [2.23, 2.23, 16.41], [4.46, 2.23, 16.41], [2.23, 4.46, 16.41], [4.46, 4.46, 18.59], [2.23, 2.23, 18.71], [0.0, 0.0, 21.47], [2.23, 2.23, 21.59], [4.28, 17.8, 23.76], [2.05, 17.8, 23.66], [4.34, 2.22, 23.82], [1.98, 2.14, 25.69], [1.25, 4.69, 26.28], [0.0, 4.45, 6.77], [2.23, 6.68, 6.86], [4.46, 8.92, 9.06], [2.23, 8.92, 9.08], [0.0, 6.69, 9.08], [2.23, 6.69, 11.23], [4.46, 8.92, 11.36], [2.23, 6.69, 14.11], [0.0, 4.46, 14.23], [2.23, 6.69, 16.41], [4.46, 6.69, 16.41], [2.23, 8.92, 16.41], [4.46, 8.92, 18.59], [2.23, 6.69, 18.71], [0.0, 4.46, 21.47], [2.23, 6.69, 21.59], [0.12, 4.48, 23.8], [2.34, 4.48, 23.66], [0.15, 6.71, 23.73], [2.51, 6.9, 25.6], [0.4, 8.96, 26.18], [0.0, 8.91, 6.77], [2.23, 11.14, 6.86], [4.46, 13.38, 9.06], [2.23, 13.38, 9.08], [0.0, 11.15, 9.08], [2.23, 11.15, 11.23], [4.46, 13.38, 11.36], [2.23, 11.15, 14.11], [0.0, 8.92, 14.23], [2.23, 11.15, 16.41], [4.46, 11.15, 16.41], [2.23, 13.38, 16.41], [4.46, 13.38, 18.59], [2.23, 11.15, 18.71], [0.0, 8.92, 21.47], [2.23, 11.15, 21.59], [0.1, 8.94, 23.71], [2.32, 8.98, 23.66], [0.04, 11.15, 23.72], [2.29, 11.14, 25.62], [4.12, 13.38, 26.18], [0.0, 13.37, 6.77], [2.23, 15.6, 6.86], [4.46, 0.0, 9.06], [2.23, 0.0, 9.08], [0.0, 15.61, 9.08], [2.23, 15.61, 11.23], [4.46, 17.84, 11.36], [2.23, 15.61, 14.11], [0.0, 13.38, 14.23], [2.23, 15.61, 16.41], [4.46, 15.61, 16.41], [2.23, 17.84, 16.41], [4.46, 17.84, 18.59], [2.23, 15.61, 18.71], [0.0, 13.38, 21.47], [2.23, 15.61, 21.59], [4.41, 13.37, 23.71], [2.18, 13.34, 23.66], [4.36, 15.59, 23.75], [2.09, 15.39, 25.66], [3.34, 17.71, 26.27], [2.07, 14.93, 39.31], [1.89, 17.25, 38.99], [4.19, 16.6, 38.87], [3.13, 0.89, 37.66], [0.94, 0.15, 37.5], [1.94, 15.94, 37.04], [4.14, 16.74, 35.88], [0.68, 14.69, 35.4], [1.83, 0.63, 35.3], [1.9, 16.13, 34.01], [4.16, 15.46, 33.91], [4.03, 0.02, 33.43], [1.79, 0.8, 32.26], [2.8, 16.56, 31.81], [0.6, 15.9, 31.68], [3.96, 0.19, 30.44], [1.74, 17.39, 30.22], [2.84, 15.32, 29.78], [0.61, 16.02, 28.65], [0.61, 0.52, 28.41], [2.89, 17.76, 28.13], [3.18, 10.47, 39.31], [3.01, 12.79, 38.99], [0.84, 12.14, 38.87], [4.25, 14.26, 37.66], [2.05, 13.53, 37.5], [3.05, 11.49, 37.04], [0.8, 12.28, 35.88], [1.8, 10.23, 35.4], [2.95, 14.0, 35.3], [3.02, 11.67, 34.01], [0.81, 11.0, 33.91], [0.69, 13.4, 33.43], [2.91, 14.17, 32.26], [3.9, 12.1, 31.79], [1.7, 11.43, 31.69], [0.63, 13.56, 30.44], [2.88, 12.91, 30.27], [3.91, 10.82, 29.76], [1.68, 11.59, 28.69], [1.63, 13.9, 28.35], [3.92, 13.33, 28.13], [4.3, 6.01, 39.31], [4.12, 8.33, 38.99], [1.96, 7.68, 38.87], [0.91, 9.81, 37.66], [3.17, 9.07, 37.5], [4.17, 7.03, 37.04], [1.91, 7.82, 35.88], [2.91, 5.77, 35.4], [4.06, 9.55, 35.3], [4.13, 7.21, 34.01], [1.93, 6.54, 33.91], [1.8, 8.94, 33.43], [4.01, 9.72, 32.26], [0.54, 7.65, 31.78], [2.8, 6.97, 31.7], [1.74, 9.09, 30.43], [4.01, 8.43, 30.31], [0.56, 6.34, 29.76], [2.78, 7.17, 28.7], [2.59, 9.47, 28.27], [0.42, 8.89, 28.14], [0.95, 1.55, 39.31], [0.78, 3.87, 38.99], [3.07, 3.22, 38.87], [2.02, 5.35, 37.66], [4.28, 4.61, 37.5], [0.82, 2.57, 37.04], [3.03, 3.36, 35.88], [4.03, 1.31, 35.4], [0.72, 5.09, 35.3], [0.79, 2.75, 34.01], [3.04, 2.08, 33.91], [2.92, 4.48, 33.43], [0.67, 5.27, 32.27], [1.67, 3.2, 31.79], [3.94, 2.53, 31.69], [2.88, 4.65, 30.44], [0.68, 3.97, 30.33], [1.74, 1.96, 29.79], [3.96, 2.71, 28.68], [3.64, 5.04, 28.25], [1.49, 4.44, 28.15]], "relaxed_positions_A": [[0.0, 17.83, 6.77], [2.23, 2.22, 6.86], [4.46, 4.46, 9.06], [2.23, 4.46, 9.08], [0.0, 2.23, 9.08], [2.23, 2.23, 11.23], [4.46, 4.46, 11.36], [2.23, 2.23, 14.11], [0.0, 0.0, 14.23], [2.23, 2.23, 16.41], [4.46, 2.23, 16.41], [2.23, 4.46, 16.41], [4.46, 4.46, 18.59], [2.23, 2.23, 18.71], [0.0, 0.0, 21.47], [2.23, 2.23, 21.59], [4.28, 17.8, 23.81], [2.05, 17.79, 23.67], [4.33, 2.22, 23.77], [1.92, 2.14, 25.73], [1.16, 4.69, 26.21], [0.0, 4.45, 6.77], [2.23, 6.68, 6.86], [4.46, 8.92, 9.06], [2.23, 8.92, 9.08], [0.0, 6.69, 9.08], [2.23, 6.69, 11.23], [4.46, 8.92, 11.36], [2.23, 6.69, 14.11], [0.0, 4.46, 14.23], [2.23, 6.69, 16.41], [4.46, 6.69, 16.41], [2.23, 8.92, 16.41], [4.46, 8.92, 18.59], [2.23, 6.69, 18.71], [0.0, 4.46, 21.47], [2.23, 6.69, 21.59], [0.1, 4.47, 23.83], [2.32, 4.48, 23.63], [0.14, 6.7, 23.69], [2.47, 6.9, 25.59], [0.37, 8.96, 26.14], [0.0, 8.91, 6.77], [2.23, 11.14, 6.86], [4.46, 13.38, 9.06], [2.23, 13.38, 9.08], [0.0, 11.15, 9.08], [2.23, 11.15, 11.23], [4.46, 13.38, 11.36], [2.23, 11.15, 14.11], [0.0, 8.92, 14.23], [2.23, 11.15, 16.41], [4.46, 11.15, 16.41], [2.23, 13.38, 16.41], [4.46, 13.38, 18.59], [2.23, 11.15, 18.71], [0.0, 8.92, 21.47], [2.23, 11.15, 21.59], [0.12, 8.93, 23.7], [2.35, 8.96, 23.61], [0.1, 11.14, 23.65], [2.46, 11.06, 25.63], [4.23, 13.38, 26.14], [0.0, 13.37, 6.77], [2.23, 15.6, 6.86], [4.46, 0.0, 9.06], [2.23, 0.0, 9.08], [0.0, 15.61, 9.08], [2.23, 15.61, 11.23], [4.46, 17.84, 11.36], [2.23, 15.61, 14.11], [0.0, 13.38, 14.23], [2.23, 15.61, 16.41], [4.46, 15.61, 16.41], [2.23, 17.84, 16.41], [4.46, 17.84, 18.59], [2.23, 15.61, 18.71], [0.0, 13.38, 21.47], [2.23, 15.61, 21.59], [4.44, 13.35, 23.73], [2.21, 13.31, 23.65], [4.37, 15.58, 23.69], [2.09, 15.36, 25.67], [3.41, 17.78, 26.23], [1.99, 14.99, 39.31], [1.82, 17.31, 38.99], [4.11, 16.66, 38.87], [3.06, 0.95, 37.66], [0.86, 0.22, 37.5], [1.86, 16.01, 37.04], [4.07, 16.8, 35.88], [0.61, 14.75, 35.4], [1.76, 0.69, 35.3], [1.83, 16.19, 34.01], [4.08, 15.52, 33.91], [3.96, 0.09, 33.44], [1.73, 0.83, 32.22], [2.79, 16.57, 31.9], [0.58, 15.99, 31.63], [3.87, 0.22, 30.44], [1.61, 17.52, 30.08], [2.77, 15.44, 29.82], [0.55, 16.0, 28.65], [0.63, 0.48, 28.51], [2.86, 17.79, 28.08], [3.11, 10.53, 39.31], [2.94, 12.86, 38.99], [0.77, 12.2, 38.87], [4.18, 14.33, 37.66], [1.98, 13.6, 37.5], [2.98, 11.55, 37.04], [0.73, 12.34, 35.88], [1.73, 10.29, 35.4], [2.88, 14.07, 35.3], [2.94, 11.74, 34.01], [0.74, 11.06, 33.91], [0.61, 13.46, 33.44], [2.85, 14.19, 32.22], [3.9, 12.11, 31.86], [1.69, 11.52, 31.64], [0.53, 13.59, 30.45], [2.74, 13.07, 30.07], [3.86, 10.91, 29.76], [1.63, 11.55, 28.7], [1.73, 13.85, 28.52], [3.93, 13.46, 28.07], [4.22, 6.07, 39.31], [4.05, 8.4, 38.99], [1.88, 7.74, 38.87], [0.83, 9.87, 37.66], [3.09, 9.14, 37.5], [4.09, 7.09, 37.04], [1.84, 7.88, 35.88], [2.84, 5.83, 35.4], [3.99, 9.61, 35.3], [4.06, 7.28, 34.01], [1.85, 6.61, 33.91], [1.73, 9.0, 33.44], [3.96, 9.76, 32.23], [0.51, 7.68, 31.79], [2.78, 7.05, 31.67], [1.68, 9.14, 30.44], [3.96, 8.5, 30.29], [0.53, 6.41, 29.74], [2.76, 7.2, 28.73], [2.57, 9.5, 28.33], [0.36, 8.92, 28.12], [0.88, 1.61, 39.31], [0.71, 3.94, 38.99], [3.0, 3.28, 38.87], [1.95, 5.41, 37.66], [4.21, 4.68, 37.5], [0.75, 2.63, 37.04], [2.96, 3.43, 35.88], [3.95, 1.37, 35.4], [0.65, 5.15, 35.3], [0.71, 2.82, 34.01], [2.97, 2.15, 33.91], [2.84, 4.55, 33.44], [0.61, 5.31, 32.25], [1.63, 3.24, 31.81], [3.89, 2.59, 31.67], [2.81, 4.68, 30.42], [0.63, 4.05, 30.32], [1.67, 2.03, 29.78], [3.9, 2.71, 28.71], [3.57, 5.07, 28.27], [1.35, 4.55, 28.1]], "largest_force_eV_per_A": 0.051}, "run_times": ["structure search with the learned potential PET-MAD and D3 (168 atoms): 250 s on 16 vCPUs (AMD EPYC).", "r²SCAN+rVV10 potentials and edges of a bulk crystal in our DFT code (7 atoms): 9 s on 16 vCPUs (AMD EPYC).", "HSE06 band edges of a bulk crystal in our DFT code (7 atoms): 9 s on 16 vCPUs (Intel Xeon).", "r²SCAN+rVV10 relaxation of a slab in our DFT code, 3 runs (84 to 168 atoms): 43 to 1,739 s each on 16 vCPUs (Intel Xeon).", "r²SCAN+rVV10 single point of a slab in our DFT code, 3 runs (84 to 168 atoms): 69 to 416 s each on 16 vCPUs (Intel Xeon)."]}